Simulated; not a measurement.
{"material": "I4/mcm Ir₃Si(001) on P4/nmm SrTiN₂(001)", "family": "metals on semiconductors and insulators", "design": {"substrate": "SrTiN2", "film": "Ir3Si", "fit": 1}, "method": "One abrupt interface between two stoichiometric slabs in vacuum, at 0 K, with the film strained to the substrate. Indices are on the axes of each space group's standard setting. Each crystal was relaxed beforehand in r²SCAN+rVV10 in VASP. The learned potential PET-MAD ranked its faces and endings, and with D3 chose the arrangement, and but for magnetic metals and some other magnets set the film's thinning and inner displacements and each slab's far face, which DFT holds as they are. r²SCAN+rVV10 in our DFT code (PAW, 480 eV, dipole correction) relaxed up to 6 Å on each side of the interface, and the same atoms of each slab alone, for up to three pairs of endings. The values are those of the pair with the highest work of separation less the cost of its two cuts, which is the potential's less what the bare slabs gain in DFT. Band edges are those of the unstrained bulk crystals in HSE06, plus any spin–orbit shift from r²SCAN in VASP, lined up by the atoms' potentials in each slab's middle, and followed to the interface along any field there.", "check_against_measurements": {"summary": "The barriers were compared with published measurements on 249 pairs, whatever face was measured and with a pair's two barriers related by its measured gap, and were 0.45 eV off for electrons and 0.53 for holes (root mean square), with the largest misses on wide gaps. Their differences between two substrates under one metal beat predicting none, though for electrons only narrowly without the gaps of over 5 eV, but those between two metals on one substrate didn't: they were 0.44 eV off against 0.38, though 70% of those measured at 0.2 eV or more had the right sign. The works were compared with those of 62 pairs, mostly from liquid drops on ceramics or glass and then raised by 28% (the median by which the solid metals' calculated surface energies exceed their liquids' measured surface tensions), and were 0.76 J/m² too high on average, most of all on nitrides, SiC and diamond, and their differences were worse than predicting none (1.04 against 0.54 J/m²). The dipole is unchecked. Where two metals' barriers were calculated to differ by 0.65 eV or more, the measured difference was typically a third of that, so a ranking of metals is the calculation's, and may not hold in real contacts. The 25 electron barriers that were calculated at 0.6 eV or less, with 1.5 eV or more for holes, were 0.5 eV too low on average. About a fifth of the library was added after this comparison: most of its magnets, ordered alloys and semimetals, every crystal of over 24 atoms, and those with Pr, Nd or a noble gas. Eleven electron barriers with those metals, seven of them Cr's, were then 0.77 eV off, or 0.43 without Cr on BN, which was 2.2 eV too low. Three more were stopped unfinished.", "properties": {"electron barrier": {"bar": "missed, with an error in a change of substrate of 0.63 eV, against a bar of 0.40 and 1.31 for predicting no change", "least_change_taken_as_resolved": "0.65 eV"}, "hole barrier": {"bar": "missed, with an error in a change of substrate of 0.80 eV, against a bar of 0.40 and 1.71 for predicting no change", "least_change_taken_as_resolved": "0.8 eV"}}, "failed": {"a barrier's change between two metals on one substrate": "an error of 0.44 eV, against a bar of 0.40 and 0.38 for predicting no change", "work of separation": "an error in a change of 1.04 J/m², against a bar of 0.45 and 0.54 for predicting no change"}}, "known_limit": "Against measurements of liquid metals on crystals with a gap, this method's works of separation did worse than predicting no change. They are those of ideal, clean faces, and can be many times the measured ones, above all on diamond, SiC and nitrides.", "warnings": ["Nothing tests how far the two crystals would react in time, or whether this interface could be grown. Other faces, endings or oxygen contents can give very different values."], "caution": "Some of these results are doubtful; see the notes after them.", "substrate": {"formula": "SrTiN2", "space_group": "P4/nmm", "lattice_lengths_A": [3.877, 3.877, 7.692], "face": "(001)", "cells_in_the_ending": 1, "outer_planes_before_relaxing": "SrN, Ti at 1.9 Å, N₂ at 2.6 Å", "on_the_relaxed_bare_face": "each element's outermost atom lies at a depth of 0.0 Å for Sr, 0.1 Å for N and 1.9 Å for Ti", "hse06_gap_eV": 1.92, "r2scan_rvv10_gap_without_spin_orbit_coupling_eV": 1.15, "spin_orbit_coupling_included": true, "bare_ionisation_energy_eV": 3.2, "bare_electron_affinity_eV": 1.29}, "film": {"formula": "Ir3Si", "space_group": "I4/mcm", "lattice_lengths_A": [5.228, 5.228, 7.962], "face": "(001)", "cells_in_the_ending": 1, "outer_planes_before_relaxing": "Ir₂Si₂, Ir₄ at 2.0 Å", "on_the_relaxed_bare_face": "each element's outermost atom lies at a depth of 0.0 Å for Ir and 0.2 Å for Si", "note": "The lattice lengths are the unstrained crystal's, and the bare levels the strained film's.", "bare_work_function_eV": 5.05}, "fit": "1 cell of Ir₃Si(001) on 2 of SrTiN₂(001), with [010] along [110], in 30.1 Å² and 72 atoms; the film is strained by +4.9% and +4.9% in the plane and −4.3% along its normal", "values": {"electron_barrier_eV": 0.18, "hole_barrier_eV": 1.74, "work_of_separation_J_per_m2": 2.19, "shortest_distance_across_A": 2.1, "interface_dipole_eV": 3.59}, "standard_errors": {"electron_barrier_eV": 0.2, "hole_barrier_eV": 0.2, "interface_dipole_eV": 0.2}, "definitions": {"electron_barrier_eV": "The substrate's conduction edge less the Fermi level.", "hole_barrier_eV": "The Fermi level less the substrate's valence edge.", "work_of_separation_J_per_m2": "The energy to part the interface into two relaxed slabs, with the film still strained.", "shortest_distance_across_A": "The shortest distance between an atom of the substrate and one of the film.", "interface_dipole_eV": "How far joining raises the film's levels against the substrate's, from where a common vacuum level puts them.", "standard_errors": "Rough allowances for tied endings, a field in a slab, charge in r²SCAN's bands or a semimetal's gap on the k-mesh. They aren't statistical, and leave out the method's own error."}, "search": ["the learned potential PET-MAD, with D3's dispersion, relaxed 32 placings of 2 pairs of endings, and has a work of separation of 2.26 J/m² for this one", "SrTiN₂ ends, before relaxing and in one cell of its face, in SrN, Ti at 1.9 Å, N₂ at 2.6 Å", "Ir₃Si ends, before relaxing and in one cell of its face, in Ir₂Si₂, Ir₄ at 2.0 Å"], "other_endings": ["in the same DFT with Ir₃Si ending in Ir₄, Ir₂Si₂ at 2.0 Å, which ranks 0.31 J/m² behind: electron barrier 0.32 eV, hole barrier 1.60 eV, dipole +3.58 eV and work of separation 1.90 J/m², with a bare work function of 5.19 eV for Ir₃Si and Ir–N nearest across (its joined cell's furthest atom, of Ir, moved 0.34 Å; less sure, for charge in r²SCAN's own bands and a slab that may have changed form)"], "bonding": "shortest distance across 2.10 Å (Ir–N, the film's atom first); contacts within 1.17 times their covalent radii and 0.7 Å of both atoms' shortest: Ir–N 6.7 per nm² at 2.10 Å, Si–Sr 6.7 per nm² at 2.87 Å", "structure": {"cell_A": [[3.877, 3.877, 0.0], [-3.877, 3.877, 0.0], [0.0, 0.0, 46.08]], "symbols": "Sr N Ti N N Ti N Sr Sr N Ti N N Ti N Sr Sr N Ti N N Ti N Sr Sr N Ti N N Ti N Sr Sr N Ti N N Ti N Sr Sr N Ti N N Ti N Sr Ir Ir Ir Ir Ir Ir Si Si Ir Ir Ir Ir Ir Ir Si Si Ir Ir Ir Ir Ir Ir Si Si", "substrate_atoms": 48, "positions_from_the_learned_potential_A": [[0.01, 1.94, 6.94], [-1.93, 3.88, 7.1], [-1.94, 3.88, 8.92], [3.87, 3.88, 9.58], [1.93, 1.94, 9.58], [-0.0, 1.94, 10.23], [0.0, 1.94, 12.06], [-1.94, 3.88, 12.17], [0.0, 1.94, 14.66], [-1.94, 3.88, 14.76], [-1.94, 3.88, 16.59], [0.0, 0.0, 17.26], [1.94, 1.94, 17.26], [0.0, 1.94, 17.93], [0.0, 1.94, 19.75], [-1.94, 3.88, 19.86], [0.0, 1.94, 22.35], [-1.94, 3.88, 22.46], [-1.94, 3.89, 24.28], [3.87, 3.88, 24.97], [1.93, 1.94, 25.07], [-0.05, 1.94, 25.64], [-0.12, 1.93, 27.47], [-1.94, 3.99, 27.44], [0.01, 5.82, 6.94], [1.94, 3.88, 7.1], [1.94, 3.88, 8.92], [-0.0, 3.88, 9.58], [1.93, 5.82, 9.58], [-0.0, 5.82, 10.23], [-0.0, 5.82, 12.06], [1.94, 3.88, 12.17], [-0.0, 5.82, 14.66], [1.94, 3.88, 14.76], [1.94, 3.88, 16.59], [0.0, 3.88, 17.26], [-1.94, 1.94, 17.26], [-0.0, 5.82, 17.93], [-0.0, 5.82, 19.75], [1.94, 3.88, 19.86], [-0.0, 5.82, 22.35], [1.94, 3.88, 22.46], [1.94, 3.87, 24.28], [-0.01, 3.88, 24.98], [1.93, 5.82, 24.88], [0.04, 5.82, 25.64], [0.11, 5.82, 27.47], [1.93, 3.75, 27.42], [0.52, 3.79, 39.12], [3.36, 3.79, 39.14], [-1.95, 2.37, 39.13], [-1.94, 5.2, 39.12], [-0.01, 1.85, 37.32], [-0.01, 5.73, 37.32], [1.95, 3.79, 37.3], [-1.93, 3.78, 37.3], [-3.4, 3.8, 35.44], [-0.48, 3.79, 35.44], [1.93, 2.33, 35.44], [1.94, 5.25, 35.44], [-0.34, 5.78, 33.43], [0.33, 1.9, 33.43], [-1.94, 3.95, 33.5], [1.93, 3.75, 33.47], [0.02, 3.86, 31.62], [3.85, 3.86, 31.62], [-1.94, 1.95, 32.07], [-1.94, 5.79, 30.98], [-0.41, 1.93, 29.5], [0.4, 5.81, 29.5], [1.93, 4.16, 30.26], [-1.94, 3.56, 30.28]], "relaxed_positions_A": [[0.01, 1.94, 6.94], [-1.93, 3.88, 7.1], [-1.94, 3.88, 8.92], [3.87, 3.88, 9.58], [1.93, 1.94, 9.58], [-0.0, 1.94, 10.23], [0.0, 1.94, 12.06], [-1.94, 3.88, 12.17], [0.0, 1.94, 14.66], [-1.94, 3.88, 14.76], [-1.94, 3.88, 16.59], [0.0, 0.0, 17.26], [1.94, 1.94, 17.26], [0.0, 1.94, 17.93], [0.0, 1.94, 19.75], [-1.94, 3.88, 19.86], [0.0, 1.94, 22.35], [-1.94, 3.88, 22.46], [-1.94, 3.88, 24.28], [3.88, 3.88, 24.95], [1.94, 1.94, 24.99], [-0.03, 1.94, 25.63], [-0.07, 1.94, 27.46], [-1.94, 3.97, 27.44], [0.01, 5.82, 6.94], [1.94, 3.88, 7.1], [1.94, 3.88, 8.92], [-0.0, 3.88, 9.58], [1.93, 5.82, 9.58], [-0.0, 5.82, 10.23], [0.0, 5.82, 12.06], [1.94, 3.88, 12.17], [0.0, 5.82, 14.66], [1.94, 3.88, 14.76], [1.94, 3.88, 16.59], [0.0, 3.88, 17.26], [-1.94, 1.94, 17.26], [0.0, 5.82, 17.93], [0.0, 5.82, 19.75], [1.94, 3.88, 19.86], [0.0, 5.82, 22.35], [1.94, 3.88, 22.46], [1.94, 3.87, 24.28], [-0.0, 3.88, 24.95], [1.94, 5.81, 24.91], [0.03, 5.81, 25.63], [0.07, 5.81, 27.47], [1.94, 3.78, 27.42], [0.52, 3.79, 39.13], [3.36, 3.79, 39.14], [-1.94, 2.38, 39.14], [-1.94, 5.21, 39.13], [-0.0, 1.86, 37.33], [-0.0, 5.74, 37.32], [1.96, 3.8, 37.31], [-1.93, 3.78, 37.31], [-3.4, 3.8, 35.45], [-0.48, 3.8, 35.45], [1.93, 2.34, 35.45], [1.94, 5.26, 35.45], [-0.21, 5.78, 33.54], [0.21, 1.9, 33.53], [-1.94, 4.03, 33.47], [1.94, 3.7, 33.45], [0.02, 3.87, 31.66], [3.85, 3.86, 31.66], [-1.94, 1.96, 32.03], [-1.94, 5.79, 31.08], [-0.42, 1.93, 29.53], [0.42, 5.8, 29.53], [1.94, 4.13, 30.27], [-1.94, 3.59, 30.29]], "largest_force_eV_per_A": 0.035}, "notes_on_the_results": {"warnings": ["The Fermi level has reached r²SCAN's own conduction band, whose carriers hold it back, so the barriers are less sure. The edges are read just behind the relaxed atoms.", "In the joined cell, through much of the slab of Ir₃Si, some distances between neighbours have changed by about 0.3 Å beyond any strain, so it may no longer have the structure that is named."]}, "run_times": ["structure search with the learned potential PET-MAD and D3 (72 atoms): 182 s on 16 vCPUs (AMD EPYC).", "r²SCAN+rVV10 potentials and edges of a bulk crystal in our DFT code (8 atoms): 14 s on 16 vCPUs (AMD EPYC).", "HSE06 band edges of a bulk crystal in our DFT code (8 atoms): 4 s on 16 vCPUs (AMD EPYC).", "r²SCAN+rVV10 relaxation of a slab in our DFT code, 5 runs (24 to 72 atoms): 46 to 335 s each on 16 vCPUs (AMD EPYC, Intel Xeon).", "r²SCAN+rVV10 single point of a slab in our DFT code, 5 runs (24 to 72 atoms): 16 to 136 s each on 16 vCPUs (AMD EPYC)."]}